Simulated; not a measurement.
{"title": "Diffusion of P through β-W, as an interstitial", "series": ["Light impurities in β-W, between the sites", "P in elemental metals, between the sites"], "method": "Plane-wave PAW DFT in VASP 6.6.1, in a neutral periodic cell of the ideal crystal, of fixed size, with no spin–orbit coupling. The supercells have no spin, though PBEsol tested the guest's main structures for a moment. The learned potentials PET-OMat-S 1.0 and PET-MAD-S 1.6 proposed structures and shaped the optimiser's steps, and give none of the values. r²SCAN relaxed them with quicker settings: a coarse 2×2×2 k-mesh, a smearing of 0.2 eV, a cutoff of 400 eV, and softer PAW datasets, some with fewer semicore shells. Those also gave the guest's force constants, by central differences with the host held still. Its final energies are single points at 500 eV, with the recommended or harder datasets, on a 4×4×4 mesh in the coarse mesh's density (Harris's energy), extrapolated from a smearing of 0.1 eV to none. For those each structure was given any symmetry that it had within 0.1 Å, and stretched to those datasets' lattice, which was relaxed at 800 eV. r²SCAN+rVV10, PBEsol and RPBE gave single points at those structures on the coarse mesh, stretched to each one's own lattice (for r²SCAN+rVV10 only to first order, by the pressure), and take r²SCAN's correction for the mesh and its force constants. Each relaxed its own gases and elements.", "search": "Between them the potentials found 9 forms and tried 55 paths. r²SCAN's runs on those that could matter numbered 7 for single points, 2 for relaxations and 4 for searches for saddles. Each new saddle that converged was followed down to its ends. Twenty random cases were searched again, harder and from another seed but with the same potentials. They gave no path that was over 0.02 eV (1%) lower. The guest may push out a host atom that stays near, but the crystal has no other defect. In a real film, grain boundaries are often much faster than the lattice.", "definitions": "A migration barrier is the highest saddle of the lowest path found on which the guest can travel without end in those directions, over its lowest form. Directions are on the conventional cell's three axes. The diffusivity is a lone interstitial's, from harmonic transition-state theory for each hop found, summed over the crystal's network of them. It counts only the guest's own vibrations, and leaves out the host's, tunnelling, recrossing, expansion, melting and changes of phase. The theory fails where a barrier is under a few kT, and an error of 0.1 eV is 0.75 decades at 400 °C. The activation energy and D₀ are those of the tangent to ln D against 1/kT. The permeability is the interstitials' steady flux times a film's thickness, with 1 bar of each named gas on one side and no guest on the other. It assumes a dilute solution, surfaces in equilibrium with the gases, and that no compound of the guest forms, so under a reactive gas it's only a coefficient, to be scaled down to the guest's real activity. A relaxation volume is the defect's swelling of the crystal at a fixed shape: the rise in the cell's pressure times its volume, over the bulk modulus for an even scaling of the perfect crystal. A free crystal's can differ much where the crystal is anisotropic or its atoms shift under pressure, and a small one even in sign. The strain energy is roughly what the even swelling would release, and hasn't been taken off.", "known_errors": "We found no sound measurement for this sort of guest and host, so these values are unchecked. In tests, a still finer mesh moved barriers by up to 0.04 eV (3%) in eight cases, harder datasets at 600 eV by up to 0.01 eV (1%) in six, and a self-consistent density by as much in five. The fine mesh's own correction can be 0.2 eV (about 10%), so the path that the coarse one chose may not be quite the lowest. The cell's size wasn't tested. Relaxation volumes come from the coarse mesh, and were up to 12% off for five interstitials, and probably about 20% for copper's vacancy, though one doubtful test gave 50%. A hop that seemed to lie well under the highest had only one single point, which can miss its top.", "host": {"name": "β-W", "structure": "A15 (the β phase)", "space_group": "Pm-3n (223)", "r²SCAN lattice constants, Å": [5.061, 5.061, 5.061], "r²SCAN bulk modulus, under a uniform stretch with no relaxation, GPa": 316, "supercell": "128 sites, about 14 Å or more from their images"}, "traps": "In r²SCAN, a vacancy binds this guest by 6.71 eV. With vacancies in equilibrium, r²SCAN has only about 10^-23 of the guests as interstitials at 400 °C. So a measured diffusivity would be that much lower, unless the guest moves faster with vacancies, which wasn't calculated. Such traps lower the effective diffusivity, but not the steady permeation by interstitials.", "values": {"migration barrier in all three dimensions, eV": {"static": {"r²SCAN": 0.44, "r²SCAN+rVV10": 0.45, "PBEsol": 0.49, "RPBE": 0.48}, "with zero-point energies": {"r²SCAN": 0.41, "r²SCAN+rVV10": 0.42, "PBEsol": 0.47, "RPBE": 0.46}}, "agreement": "r²SCAN, r²SCAN+rVV10, PBEsol and RPBE put the lowest static barrier from 0.44 to 0.49 eV, a spread of 11% of r²SCAN's value.", "diffusivity": {"log₁₀ D, with D in m²/s": {"100 °C": {"r²SCAN": -11.9, "r²SCAN+rVV10": -12.1, "PBEsol": -12.7, "RPBE": -12.5}, "400 °C": {"r²SCAN": -9.3, "r²SCAN+rVV10": -9.4, "PBEsol": -9.7, "RPBE": -9.7}, "800 °C": {"r²SCAN": -8.1, "r²SCAN+rVV10": -8.2, "PBEsol": -8.4, "RPBE": -8.3}}, "activation energy at 400 °C, eV": {"r²SCAN": 0.44, "r²SCAN+rVV10": 0.44, "PBEsol": 0.49, "RPBE": 0.48}, "log₁₀ D₀ at 400 °C, with D₀ in m²/s": {"r²SCAN": -6.1, "r²SCAN+rVV10": -6.1, "PBEsol": -6.1, "RPBE": -6.1}}, "log₁₀ of the permeability, in atoms m⁻¹ s⁻¹": {"under P₂": {"100 °C": {"r²SCAN": -29.5, "r²SCAN+rVV10": -27.9, "PBEsol": -24.0, "RPBE": -30.4}, "400 °C": {"r²SCAN": -8.5, "r²SCAN+rVV10": -7.6, "PBEsol": -5.4, "RPBE": -9.0}, "800 °C": {"r²SCAN": 1.3, "r²SCAN+rVV10": 1.8, "PBEsol": 3.2, "RPBE": 0.9}}, "under PH₃ and H₂": {"100 °C": {"r²SCAN": -35.9, "r²SCAN+rVV10": -34.3, "PBEsol": -31.7, "RPBE": -34.6}, "400 °C": {"r²SCAN": -9.6, "r²SCAN+rVV10": -8.7, "PBEsol": -7.3, "RPBE": -8.9}, "800 °C": {"r²SCAN": 2.7, "r²SCAN+rVV10": 3.3, "PBEsol": 4.1, "RPBE": 3.1}}}}, "the lowest form, in r²SCAN": {"form": "The guest lies 1.79 Å from the nearest site, which is one of W.", "guest's nearest atoms' distances, Å": {"W": [2.23, 2.23, 2.23, 2.25, 2.25]}, "guest's Bader charge, e": -1.02, "guest's Bader volume, Å³": 13.1, "quanta of the guest's vibrations, meV": [54, 54, 64], "relaxation volume, Å³": 16.6, "strain energy of the fixed cell, eV": 0.13, "atoms around the guest (x y z from it, Å)": "W 1.58 -1.58 0.00; W -1.58 0.00 -1.58; W 0.00 1.58 1.58; W 1.30 1.30 -1.30; W -1.30 -1.30 1.30; W 1.28 -1.29 -2.56; W 2.56 1.28 1.29; W -1.29 2.56 -1.28; W -1.28 -2.56 -1.29; W 1.29 -1.28 2.56; W -2.56 1.29 1.28"}, "the highest saddle for travel in all three dimensions, in r²SCAN": {"on a hop in which": "the guest moves 2.53 Å", "form": "The guest lies 1.55 Å from the nearest site, which is one of W.", "guest's nearest atoms' distances, Å": {"W": [2.15, 2.23, 2.23, 2.32, 2.45]}, "guest's Bader charge, e": -0.98, "guest's Bader volume, Å³": 13.2, "quanta of the guest's vibrations across the path, meV": [43, 80], "relaxation volume, Å³": 17.4, "strain energy of the fixed cell, eV": 0.14, "atoms around the guest (x y z from it, Å)": "W -1.10 0.00 1.85; W 0.48 1.40 -1.66; W 0.48 -1.40 -1.66; W 1.73 0.00 1.53; W -2.12 0.00 -1.22; W 0.38 2.48 1.24; W 0.38 -2.48 1.24; W 2.93 0.00 -1.29; W -2.14 2.51 0.02; W -2.14 -2.51 0.02"}, "path": {"about": "These hops can be repeated without end, with any steps between forms that differ by under 0.35 Å, which are taken to have no barrier and aren't listed. Energies here are r²SCAN's with the quicker settings, which can be 0.1 eV or more off, over form A, which is the lowest. A form with no energy wasn't fully relaxed in DFT, and its shape may be a learned potential's.", "forms": {"A": {"energy, eV": 0.0, "form": "The guest lies 1.79 Å from the nearest site, which is one of W.", "guest's nearest atoms' distances, Å": {"W": [2.23, 2.23, 2.23, 2.25, 2.25]}}}, "hops": [{"from": "A", "to": "A", "in which": "the guest moves 2.53 Å", "top, eV": 0.43}]}, "run_times": ["a perfect crystal, relaxed in r²SCAN in VASP, 3 runs (1 to 8 atoms): 75 to 435 s each on 32 vCPUs (AMD EPYC).", "a perfect crystal, relaxed in PBEsol in VASP, 2 runs (1 to 8 atoms): 55 to 154 s each on 32 vCPUs (AMD EPYC).", "a perfect crystal, relaxed in RPBE in VASP, 2 runs (1 to 8 atoms): 168 to 237 s each on 32 vCPUs (AMD EPYC, Intel Xeon).", "a perfect crystal, relaxed in r²SCAN+rVV10 in VASP, 2 runs (1 to 8 atoms): 73 to 271 s each on 32 vCPUs (AMD EPYC).", "a reference gas, relaxed in r²SCAN in VASP, with its vibrations, 3 runs (2 to 4 atoms): 186 to 377 s each on 16 vCPUs (AMD EPYC).", "a reference gas, relaxed in PBEsol in VASP, with its vibrations, 3 runs (2 to 4 atoms): 65 to 195 s each on 16 vCPUs (AMD EPYC, Intel Xeon).", "a reference gas, relaxed in RPBE in VASP, with its vibrations, 3 runs (2 to 4 atoms): 90 to 153 s each on 16 vCPUs (AMD EPYC).", "a reference gas, relaxed in r²SCAN+rVV10 in VASP, with its vibrations, 3 runs (2 to 4 atoms): 446 to 859 s each on 16 vCPUs (AMD EPYC).", "single points in r²SCAN and r²SCAN+rVV10 in VASP, with Bader charges by critic2, and r²SCAN's levels on the fine mesh, 3 runs (128 to 129 atoms): 5,396 to 14,072 s each on 32 vCPUs (AMD EPYC, Intel Xeon).", "a PBEsol single point in VASP, on the coarse mesh, 3 runs (128 to 129 atoms): 1,804 to 2,012 s each on 16 vCPUs (AMD EPYC).", "a RPBE single point in VASP, on the coarse mesh, 3 runs (128 to 129 atoms): 2,043 to 2,218 s each on 16 vCPUs (AMD EPYC, Intel Xeon).", "a search for forms and paths with the learned potential PET-OMat-S 1.0, which only proposes structures (129 atoms): 619 s on 8 vCPUs (AMD EPYC).", "a search for forms and paths with the learned potential PET-MAD-S 1.6, which only proposes structures (129 atoms): 921 s on 8 vCPUs (AMD EPYC).", "the choice of the next runs, with any further paths from the learned potential PET-OMat-S 1.0, 6 runs: 2 s each on 4 vCPUs (AMD EPYC, Intel Xeon).", "a r²SCAN single point in VASP, to screen a proposed structure, 7 runs (129 atoms): 1,769 to 2,813 s each on 16 vCPUs (AMD EPYC, Intel Xeon).", "a r²SCAN relaxation in VASP, with the guest's force constants, 2 runs (129 atoms): 9,221 to 11,080 s each on 32 vCPUs (AMD EPYC, Intel Xeon).", "a r²SCAN search for a saddle in VASP, with the guest's force constants and a descent to its ends, 3 runs (129 atoms): 6,930 to 33,642 s each on 32 vCPUs (AMD EPYC).", "a r²SCAN search for a saddle in VASP, from an elastic band, with the guest's force constants and a descent to its ends (129 atoms): 20,620 s on 32 vCPUs (AMD EPYC).", "PBEsol single points in VASP, with and without spin, 2 runs (129 atoms): 4,374 to 4,380 s each on 16 vCPUs (AMD EPYC, Intel Xeon)."]}